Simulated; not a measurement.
{"formula": "La2Ni8Sb", "space_group": "Amm2", "property": "plasma frequency and Fermi velocity", "method": {"name": "r²SCAN", "program": "The DFT code and BoltzTraP2 26.3.1", "known_error": "In our tests on 28 metals, its plasma frequencies missed the measured ones by 13% in the median and were mostly too high, most of all in the magnets Fe and FeSn, at 1.7 and 2.6 times the measured."}, "notes": ["BoltzTraP2 interpolated the bands from 1937 irreducible k-points. The sums over the Fermi surface are at 300 K, without spin–orbit coupling. The plasma frequency is Drude's, unscreened. All electrons are taken to have one mean free path λ, which isn't calculated. Correlations that make electrons heavier are left out.", "These are the figures of the magnetic order that is given, and can change much with that order."], "caution": "The crystal's structure or ground state is in some doubt; see the notes after the results.", "values": {"plasma_frequency_eV": 2.26, "rms_fermi_velocity_1e5_m_per_s": 2.09, "resistivity_times_mean_free_path_1e-16_ohm_m2": 22.0, "lowest_plasma_frequency_eV": 1.33, "highest_plasma_frequency_eV": 2.78, "resistivity_times_mean_free_path_along_best_axis_1e-16_ohm_m2": 14.8, "resistivity_times_mean_free_path_along_worst_axis_1e-16_ohm_m2": 59.9}, "structure": {"cell": {"a": 4.023, "b": 17.119, "c": 5.042}, "sites": [["La", "4d", 0, 0.1281, 0], ["Ni", "2a", 0, 0, 0.4376], ["Ni", "2b", 0.5, 0, 0.192], ["Ni", "4d", 0, 0.2102, 0.491], ["Ni", "4e", 0.5, 0.1274, 0.4729], ["Ni", "4e", 0.5, 0.2509, 0.2366], ["Sb", "2b", 0.5, 0, 0.7125]], "relaxed_in": "r²SCAN", "starting_structure": "a guess, made by putting other elements into a structure that a learned potential had relaxed, and scaling its cell"}, "ground_state": {"method": "r²SCAN", "program": "dft", "energy_above_hull_meV_per_atom": 125, "magnetic_order": "antiferromagnetic", "kind_of_order_is_decided_in_this_method": false}, "notes_on_the_results": {"notes": ["The plasma frequency is 2.78 eV along a, 2.42 along c and 1.33 along b, with a root mean square of 2.26. On their own k-mesh, these sums have 0.71 states per eV and atom at the Fermi level.", "The resistivity times λ is 14.8 × 10⁻¹⁶ Ω m² along a, 19.3 along c and 59.9 along b, with a harmonic mean of 22.0.", "The remaining notes are on the crystal's structure and ground state.", "The magnetic order is undecided, since the lowest states are too close to rank with confidence. DFT often gives a metal weak moments that the real one lacks, so this one's may not be real."]}, "run_times": {"this_property": ["r²SCAN single point with band energies, 25 runs (22 atoms, 240 k-points, spin-polarised): from 65 s (bands at 55 k-points) to 6.3 min (bands at 160 k-points) on 16 vCPUs, summing to 97 min.", "BoltzTraP2, band interpolation and Boltzmann transport, 5 runs (22 atoms): from 4 s (28 bands, 55 irreducible k-points) to 32 s (30 bands, 1,937 irreducible k-points) on 4 vCPUs (AMD EPYC), summing to 54 s.", "Together these used 26 vCPU-hours."]}}